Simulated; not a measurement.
{"property": "how strain changes a point defect's energies", "host": "silicon", "formula": "Si", "defect": "Ga on a site of Si paired with an interstitial Mn", "symbol": "Ga_Si–Mn_i", "method": "Plane-wave PAW DFT, in a supercell of 256 sites with one k-point away from Γ, Gaussian smearing of 0.01 eV and no symmetry, at 0 K and without vibrations, dispersion or spin–orbit coupling. Each charge starts from its own lowest site, structure and spin, which a search of many sites, rebonded shapes and random moves had found in r²SCAN and HSE06, without strain and with an older build. HSE06 relaxed the atoms to 0.005 eV/Å without strain, and to 0.01 at each strain of the series. DD-r²SCAN and r²SCAN each moved the atoms again, without strain. Each method has its own lattice and elastic constants, and its cutoff's middle is 390 eV in HSE06, 570 eV in DD-r²SCAN and 570 eV in r²SCAN. DD-r²SCAN is a dielectric-dependent global hybrid on r²SCAN, whose 8.5% of exact exchange is the inverse of r²SCAN's optical permittivity. G₀W₀ gives only the slope of the host's gap, on r²SCAN's orbitals and lattice and among 6×6×6 k-points, and warned that its gap or screening isn't converged. Each relaxed cell was searched for lower electronic states, with an open shell's net spin held. A strained one starts from the unstrained structure and magnetic order, so another form may come lower under strain. Dipoles come from the stress less the perfect supercell's, averaged over the defect's own symmetry. Charged formation energies have Kumagai and Oba's correction, with r²SCAN's static permittivity and its slope in the strain. Their dipoles take the band edge's own slope, in place of the program's estimated offset.", "known_error": "Against measurements, and as a share of their mean size, HSE06 missed the volumes of 12 dopants in Si, Ge, GaAs and diamond by 20% on average, the pressure shifts of 16 levels in Si, Ge, GaAs and InP by 19%, and the traceless dipoles of 6 defects in Si and diamond by 26%, with every clear sign right. Most of those levels' shifts are largely the band's own. No other host was checked, and so no oxide or nitride.", "definitions": "Strain and stress are positive in tension. The conventional cell's a lies along x and its b in the plane of x and y, and tensors are listed as xx, yy, zz, yz, xz and xy. The elastic dipole is minus the formation energy's slope in the strain, with the atoms' chemical potentials fixed. The relaxation volume is that energy's slope in the pressure, where 1 Å³ is 6.24 meV/GPa. It's the crystal's change of volume at a fixed number of sites. An atom's listed neighbours are only its nearest, and may leave out bonds that are over about a tenth longer. A charged defect's values depend on where its electrons go, and have the Fermi level tied to the valence band's top unless they name the conduction band. Where a strain splits either edge, dipoles and slopes take its mean, while the series takes the highest valence state and the lowest conduction one. Under biaxial strain the crystal is a film on the named plane with a free face, and under uniaxial stress a bar along the named direction with free sides, both by linear elasticity. Slopes are for the printed orientation under each equivalent plane or direction. The series takes at each sign the one that lowers the energy most, as if the defect could turn. Each charge is oriented and turned by itself, so the difference of two charges' printed slopes needn't be a level's.", "notes": [], "host_crystal": {"space_group": "Fd-3m", "a_b_c_Å": {"HSE06": [5.439, 5.439, 5.439], "DD-r²SCAN": [5.438, 5.438, 5.438], "r²SCAN": [5.444, 5.444, 5.444]}, "volume_per_atom_Å3": {"HSE06": 20.11, "DD-r²SCAN": 20.1, "r²SCAN": 20.17}, "bulk_modulus_GPa": {"HSE06": 98, "DD-r²SCAN": 99, "r²SCAN": 97}, "elastic_constants_in_HSE06_GPa": {"C11": 169, "C12": 63, "C44": 81}, "band_gap_eV": {"HSE06": 1.14, "DD-r²SCAN": 1.13, "r²SCAN": 0.77}, "gap_under_pressure_meV_per_GPa": {"HSE06": -17.8, "DD-r²SCAN": -17.0, "r²SCAN": -17.7, "G₀W₀": -15.4}, "dipole_to_add_per_unit_charge_for_the_conduction_band_in_HSE06_eV": [-1.7, -1.7, -1.7, 0.0, 0.0, 0.0]}, "states": [{"charge": 1, "net_spin_μB": 5, "structure_in_HSE06": {"point_group_within_0.04_Å": "3m", "in_words": "One Mn lies between the sites, with 1 Ga at 2.47 Å, 3 Si at 2.52 Å and 6 Si at 2.71 to 2.81 Å. One Ga has 1 Si at 2.33 Å, 1 Mn at 2.47 Å and 3 Si at 2.48 Å, and lies 0.21 Å from a site of Si, which in the perfect crystal has 4 neighbours at a mean 2.35 Å. The largest moments, in μB, are 4.03 on Mn.", "nearest_atoms_Å": ["Mn -0.71 -0.71 0.71", "Ga 0.71 0.71 -0.71", "Si 2.06 2.06 -2.06", "Si -0.79 2.00 0.79", "Si -0.79 -0.79 -2.00", "Si 2.00 -0.79 0.79", "Si -2.20 -2.20 -0.66", "Si 0.66 -2.20 2.20", "Si -2.20 0.66 2.20", "Si -0.77 -0.77 3.52", "Si -0.77 -3.52 0.77", "Si -3.52 -0.77 0.77"]}, "Bader_charges_and_volumes_in_HSE06": "Mn +0.85 e and 11.8 Å³; Ga +0.12 e and 18.3 Å³", "elastic_dipole_eV": {"HSE06": [7.9, 7.9, 7.9, -0.5, -0.5, 0.5], "DD-r²SCAN": [7.2, 7.2, 7.2, -0.5, -0.5, 0.5], "r²SCAN": [6.5, 6.5, 6.5, -0.4, -0.4, 0.4]}, "relaxation_volume_Å3": {"HSE06": 13.0, "DD-r²SCAN": 11.7, "r²SCAN": 10.7}, "relaxation_volume_with_the_Fermi_level_at_the_conduction_band_Å3": {"HSE06": 10.1, "DD-r²SCAN": 9.0, "r²SCAN": 7.9}, "slopes_of_the_formation_energy": {"meV_per_%_of_biaxial_strain": {"(0 0 1), (0 1 0), (1 0 0)": {"HSE06": -100, "DD-r²SCAN": -91, "r²SCAN": -82}}, "meV_per_%_of_strain_under_uniaxial_stress": {"[1 1 0], [1 0 -1], [0 1 -1]": {"HSE06": -52, "DD-r²SCAN": -48, "r²SCAN": -43}, "[1 -1 0], [0 1 1], [1 0 1]": {"HSE06": -41, "DD-r²SCAN": -38, "r²SCAN": -34}}}}, {"charge": 0, "net_spin_μB": 4, "structure_in_HSE06": {"point_group_within_0.04_Å": "m", "in_words": "One Mn lies between the sites, with 3 Si at 2.43 to 2.49 Å, 1 Ga at 2.50 Å and 6 Si at 2.71 to 2.79 Å. One Ga has 4 Si at 2.33 to 2.46 Å and 1 Mn at 2.50 Å, and lies 0.17 Å from a site of Si, which in the perfect crystal has 4 neighbours at a mean 2.35 Å. The largest moments, in μB, are 3.59 on Mn.", "nearest_atoms_Å": ["Mn -0.71 0.74 0.71", "Ga 0.71 -0.74 -0.71", "Si 2.07 -2.06 -2.07", "Si -2.13 -0.65 2.12", "Si -0.75 -2.03 0.75", "Si -0.75 0.77 -1.99", "Si 1.99 0.77 0.75", "Si 0.69 2.16 2.19", "Si -2.19 2.16 -0.69", "Si -0.72 3.45 0.73", "Si -0.71 0.75 3.50", "Si -3.51 0.75 0.71"]}, "Bader_charges_and_volumes_in_HSE06": "Mn +0.64 e and 12.2 Å³; Ga +0.14 e and 18.0 Å³", "elastic_dipole_eV": {"HSE06": [6.1, 5.6, 6.1, 0.6, 0.2, -0.6], "DD-r²SCAN": [5.4, 4.8, 5.4, 0.5, 0.2, -0.5], "r²SCAN": [4.8, 4.1, 4.8, 0.4, 0.1, -0.4]}, "relaxation_volume_Å3": {"HSE06": 9.7, "DD-r²SCAN": 8.5, "r²SCAN": 7.6}, "slopes_of_the_formation_energy": {"meV_per_%_of_biaxial_strain": {"(0 0 1), (1 0 0)": {"HSE06": -71, "DD-r²SCAN": -62, "r²SCAN": -54}, "(0 1 0)": {"HSE06": -81, "DD-r²SCAN": -74, "r²SCAN": -66}}, "meV_per_%_of_strain_under_uniaxial_stress": {"[1 1 0], [0 1 -1]": {"HSE06": -27, "DD-r²SCAN": -24, "r²SCAN": -21}, "[1 -1 0], [0 1 1], [1 0 1]": {"HSE06": -40, "DD-r²SCAN": -35, "r²SCAN": -31}, "[1 0 -1]": {"HSE06": -35, "DD-r²SCAN": -32, "r²SCAN": -30}}}}], "levels": [{"transition": "(+1/0)", "above_the_valence_band_eV": {"HSE06": 0.88, "DD-r²SCAN": 0.76, "r²SCAN": 0.47}, "growth_of_its_distance_from_the_valence_band_meV_per_GPa": {"HSE06": -21, "DD-r²SCAN": -20, "r²SCAN": -20}, "growth_of_its_distance_from_the_conduction_band_meV_per_GPa": {"HSE06": 3, "DD-r²SCAN": 3, "r²SCAN": 2}}], "agreement_of_the_methods": "Each of the defect's volumes and slopes has 3 methods. Of the 12 that aren't close to zero, they agree on every sign, and their range is a median 18% of the largest size. They agree on the order of the charges' volumes.", "series_in_HSE06": {"hydrostatic_pressure": {"volume_change_%": [-1.5, 0.0, 1.5], "pressure_GPa": [1.52, 0.0, -1.42], "band_gap_eV": [1.109, 1.136, 1.162], "charge_+1": {"change_in_formation_energy_meV": [121, 0, -117], "the_same_at_the_conduction_band_meV": [94, 0, -91], "mean_distance_from_Mn_to_its_1_nearest_Ga_Å": [2.458, 2.467, 2.475], "mean_distance_from_Ga_to_its_4_nearest_Si_Å": [2.432, 2.445, 2.457]}, "charge_0": {"change_in_formation_energy_meV": [90, 0, -88], "mean_distance_from_Mn_to_its_6_nearest_Si_Å": [2.577, 2.59, 2.603], "mean_distance_from_Ga_to_its_4_nearest_Si_Å": [2.412, 2.424, 2.436]}, "(+1/0)_above_the_valence_band_eV": [0.847, 0.878, 0.908]}, "biaxial_strain_on_(0 0 1)_unless_another_is_named": {"strain_%": [-2.0, -1.0, 0.0, 1.0, 2.0], "stress_GPa": [-3.92, -1.9, 0.0, 1.8, 3.49], "volume_change_per_unit_strain": 1.26, "band_gap_eV": [0.89, 1.015, 1.136, 0.965, 0.799], "rise_of_the_valence_top_beyond_its_mean_slope_meV": [97, 46, 0, 86, 169], "what_spin–orbit_coupling_would_add_to_that_rise_meV": [0, 0, 0, -14, -16], "charge_+1": {"change_in_formation_energy_meV": [295, 146, 0, -14, -31], "the_same_at_the_conduction_band_meV": [49, 24, 0, -185, -368], "mean_distance_from_Mn_to_its_1_nearest_Ga_Å": [2.455, 2.461, 2.467, 2.473, 2.479], "mean_distance_from_Ga_to_its_4_nearest_Si_Å": [2.424, 2.434, 2.445, 2.455, 2.466]}, "charge_0": {"plane": ["(0 0 1)", "(0 0 1)", null, "(0 1 0)", "(0 1 0)"], "change_in_formation_energy_meV": [117, 60, 0, -89, -194], "mean_distance_from_Mn_to_its_6_nearest_Si_Å": [2.58, 2.589, 2.59, 2.604, 2.624], "mean_distance_from_Ga_to_its_4_nearest_Si_Å": [2.404, 2.413, 2.424, 2.433, 2.448]}, "(+1/0)_above_the_valence_band_eV": [0.7, 0.793, 0.878, 0.804, 0.715]}, "uniaxial_stress_along_[1 1 0]_unless_another_is_named": {"strain_%": [-1.0, 0.0, 1.0], "stress_GPa": [-1.76, 0.0, 1.7], "volume_change_per_unit_strain": 0.59, "band_gap_eV": [1.027, 1.136, 1.048], "rise_of_the_valence_top_beyond_its_mean_slope_meV": [74, 0, 40], "what_spin–orbit_coupling_would_add_to_that_rise_meV": [-13, 0, -5], "charge_+1": {"direction": ["[1 -1 0]", null, "[1 1 0]"], "change_in_formation_energy_meV": [115, 0, -12], "the_same_at_the_conduction_band_meV": [6, 0, -101], "mean_distance_from_Mn_to_its_1_nearest_Ga_Å": [2.465, 2.467, 2.472], "mean_distance_from_Ga_to_its_4_nearest_Si_Å": [2.44, 2.445, 2.45]}, "charge_0": {"direction": ["[1 1 0]", null, "[1 -1 0]"], "change_in_formation_energy_meV": [22, 0, -42], "mean_distance_from_Mn_to_its_6_nearest_Si_Å": [2.591, 2.59, 2.595], "mean_distance_from_Ga_to_its_4_nearest_Si_Å": [2.419, 2.424, 2.43]}, "(+1/0)_above_the_valence_band_eV": [0.785, 0.878, 0.849]}}, "run_times": ["HSE06 relaxation and search for lower states of the perfect supercell, in the DFT code (256 atoms): 30 s on one H200.", "HSE06 relaxation and search for lower states, in the DFT code, 2 runs (257 atoms): 54 to 69 s each on one H100.", "HSE06 relaxations and searches for lower states under strain of the perfect supercell, in the DFT code, 3 runs (256 atoms): 59 to 105 s each on one H100.", "HSE06 relaxations and searches for lower states under strain of the perfect supercell, in the DFT code, 2 runs (256 atoms): 61 to 65 s each on one H200.", "HSE06 relaxations and searches for lower states under strain, in the DFT code, 2 runs (257 atoms): 273 to 566 s each on one H100.", "DD-r²SCAN relaxation and search for lower states of the perfect supercell, in the DFT code (256 atoms): 62 s on one H200.", "DD-r²SCAN relaxation and search for lower states, in the DFT code, 2 runs (257 atoms): 73 to 113 s each on one H100.", "r²SCAN relaxation and search for lower states of the perfect supercell, in the DFT code (256 atoms): 229 s on 16 vCPUs (AMD EPYC).", "r²SCAN relaxation and search for lower states, in the DFT code, 2 runs (257 atoms): 428 to 520 s each on 16 vCPUs (AMD EPYC, Intel Xeon)."]}